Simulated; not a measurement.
{"material": "I4/mmm Mn₃Ga(112) on R-3c Al₂O₃(01-12)", "family": "metals on semiconductors and insulators", "design": {"substrate": "Al2O3", "film": "Mn3Ga", "fit": 1}, "method": "One abrupt interface between two stoichiometric slabs in vacuum, at 0 K, with the film strained to the substrate. Indices are on the axes of each space group's standard setting. Each crystal was relaxed beforehand in r²SCAN+rVV10 in VASP. The learned potential PET-MAD ranked its faces and endings, and with D3 chose the arrangement, and but for magnetic metals and some other magnets set the film's thinning and inner displacements and each slab's far face, which DFT holds as they are. r²SCAN+rVV10 in our DFT code (PAW, 480 eV, dipole correction) relaxed up to 6 Å on each side of the interface, and the same atoms of each slab alone, for up to three pairs of endings. The values are those of the pair with the highest work of separation less the cost of its two cuts, which is the potential's less what the bare slabs gain in DFT. Band edges are those of the unstrained bulk crystals in HSE06, plus any spin–orbit shift from r²SCAN in VASP, lined up by the atoms' potentials in each slab's middle, and followed to the interface along any field there.", "check_against_measurements": {"summary": "The barriers were compared with published measurements on 249 pairs, whatever face was measured and with a pair's two barriers related by its measured gap, and were 0.45 eV off for electrons and 0.53 for holes (root mean square), with the largest misses on wide gaps. Their differences between two substrates under one metal beat predicting none, though for electrons only narrowly without the gaps of over 5 eV, but those between two metals on one substrate didn't: they were 0.44 eV off against 0.38, though 70% of those measured at 0.2 eV or more had the right sign. The works were compared with those of 62 pairs, mostly from liquid drops on ceramics or glass and then raised by 28% (the median by which the solid metals' calculated surface energies exceed their liquids' measured surface tensions), and were 0.76 J/m² too high on average, most of all on nitrides, SiC and diamond, and their differences were worse than predicting none (1.04 against 0.54 J/m²). The dipole is unchecked. Where two metals' barriers were calculated to differ by 0.65 eV or more, the measured difference was typically a third of that, so a ranking of metals is the calculation's, and may not hold in real contacts. The 25 electron barriers that were calculated at 0.6 eV or less, with 1.5 eV or more for holes, were 0.5 eV too low on average. About a fifth of the library was added after this comparison: most of its magnets, ordered alloys and semimetals, every crystal of over 24 atoms, and those with Pr, Nd or a noble gas. Eleven electron barriers with those metals, seven of them Cr's, were then 0.77 eV off, or 0.43 without Cr on BN, which was 2.2 eV too low. Three more were stopped unfinished.", "properties": {"electron barrier": {"bar": "missed, with an error in a change of substrate of 0.63 eV, against a bar of 0.40 and 1.31 for predicting no change", "least_change_taken_as_resolved": "0.65 eV"}, "hole barrier": {"bar": "missed, with an error in a change of substrate of 0.80 eV, against a bar of 0.40 and 1.71 for predicting no change", "least_change_taken_as_resolved": "0.8 eV"}}, "failed": {"a barrier's change between two metals on one substrate": "an error of 0.44 eV, against a bar of 0.40 and 0.38 for predicting no change", "work of separation": "an error in a change of 1.04 J/m², against a bar of 0.45 and 0.54 for predicting no change"}}, "known_limit": "Against measurements of liquid metals on crystals with a gap, this method's works of separation did worse than predicting no change. They are those of ideal, clean faces, and can be many times the measured ones, above all on diamond, SiC and nitrides. Our DFT code often warns that a k-mesh, which is shifted off Γ, lacks the crystal's symmetry. For 107 bulk crystals with that warning, the HSE06 gaps were within 0.1 eV of VASP's. Its effect on the slabs is untested.", "warnings": ["r²SCAN often makes a magnetic metal's moments too large, as it may Mn₃Ga's.", "Nothing tests how far the two crystals would react in time, or whether this interface could be grown. Other faces, endings or oxygen contents can give very different values."], "substrate": {"formula": "Al2O3", "space_group": "R-3c", "lattice_lengths_A": [4.749, 4.749, 12.952], "face": "(01-12)", "cells_in_the_ending": 1, "outer_planes_before_relaxing": "O₂, Al₂ at 0.4 Å, O₂ at 1.1 Å, Al₂ at 1.8 Å", "on_the_relaxed_bare_face": "each element's outermost atom lies at a depth of 0.0 Å for O and 0.4 Å for Al", "hse06_gap_eV": 8.2, "r2scan_rvv10_gap_without_spin_orbit_coupling_eV": 7.18, "spin_orbit_coupling_included": false, "bare_ionisation_energy_eV": 8.26, "bare_electron_affinity_eV": 0.06}, "film": {"formula": "Mn3Ga", "space_group": "I4/mmm", "lattice_lengths_A": [3.802, 3.802, 7.279], "face": "(112)", "cells_in_the_ending": 1, "outer_planes_before_relaxing": "Mn₃Ga, Mn₃Ga at 2.2 Å", "on_the_relaxed_bare_face": "each element's outermost atom lies at a depth of 0.0 Å for Ga and 0.0 Å for Mn", "note": "The lattice lengths are the unstrained crystal's, and the bare levels the strained film's.", "bare_work_function_eV": 4.66}, "fit": "1 cell of Mn₃Ga(112) on 1 of Al₂O₃(01-12), with [11-1] along [2-1-10], in 24.3 Å² and 74 atoms; the film is strained by +5.0% and −4.9% in the plane and +0.0% along its normal", "values": {"electron_barrier_eV": 3.74, "hole_barrier_eV": 4.46, "work_of_separation_J_per_m2": 1.3, "shortest_distance_across_A": 2.14, "interface_dipole_eV": 0.86}, "standard_errors": {}, "definitions": {"electron_barrier_eV": "The substrate's conduction edge less the Fermi level.", "hole_barrier_eV": "The Fermi level less the substrate's valence edge.", "work_of_separation_J_per_m2": "The energy to part the interface into two relaxed slabs, with the film still strained.", "shortest_distance_across_A": "The shortest distance between an atom of the substrate and one of the film.", "interface_dipole_eV": "How far joining raises the film's levels against the substrate's, from where a common vacuum level puts them."}, "search": ["the learned potential PET-MAD, with D3's dispersion, relaxed 32 placings, and has a work of separation of 2.55 J/m² for this one", "Al₂O₃ ends, before relaxing and in one cell of its face, in O₂, Al₂ at 0.4 Å, O₂ at 1.1 Å, Al₂ at 1.8 Å", "Mn₃Ga ends, before relaxing and in one cell of its face, in Mn₃Ga, Mn₃Ga at 2.2 Å", "the potential has no spin, and was given V in place of Mn", "in the search, magnetic Mn₃Ga kept its bulk's structure throughout"], "other_endings": [], "bonding": "shortest distance across 2.14 Å (Mn–O, the film's atom first); contacts within 1.17 times their covalent radii and 0.7 Å of both atoms' shortest: Mn–O 8.2 per nm² at 2.14 Å, Ga–Al 4.1 per nm² at 2.70 Å, Mn–Al 8.2 per nm² at 2.76–2.88 Å", "magnetism": ["bulk Mn₃Ga is ferrimagnetic, with 3.7 µB on Mn (opposed) and 2.9 µB on Mn and 2.0 µB for each formula unit, which came lowest from 10 collinear starts in VASP's r²SCAN before it was relaxed, by 82 meV for each magnetic atom; longer and non-collinear orders weren't tried, and the real crystal's may differ", "in our DFT code's spheres, which differ from VASP's, its magnetic atoms nearest the interface have 3.3 to 3.7 µB on Mn, against 3.8 µB on Mn at the bare face; inside the slab they have 3.0 to 3.6 µB on Mn", "with spins started as in the bulk, the joined cell has 16.5 µB, and its parts 16.8"], "moments_of_the_structures_atoms_bohr_magnetons": [0.0, -0.0, -0.0, -0.0, 0.0, 0.0, -0.0, -0.0, 0.0, 0.0, 0.0, 0.0, -0.0, -0.0, 0.0, 0.0, 0.0, 0.0, 0.0, 0.0, 0.0, 0.0, 0.0, 0.0, 0.0, 0.0, 0.0, -0.0, 0.0, 0.0, 0.0, 0.0, -0.0, 0.0, 0.0, 0.0, 0.0, 0.0, -0.0, 0.0, 0.0, 0.0, 0.0, 0.0, 0.0, -0.01, -0.01, 0.0, 0.01, 0.04, -3.76, 3.65, 3.65, -0.06, -3.55, 2.98, 2.93, -0.09, -3.57, 2.95, 2.96, -0.08, -3.56, 3.08, 2.87, -0.08, -3.57, 3.05, 3.23, -0.09, -3.6, 3.34, 3.67, -0.05], "structure": {"cell_A": [[4.749, 0.0, 0.0], [0.0, 5.115, 0.0], [0.0, 0.0, 43.2]], "symbols": "O O Al Al O O Al Al O O O O Al Al O O Al Al O O O O Al Al O O Al Al O O O O Al Al O O Al Al O O O O Al Al O O Al Al O O Mn Mn Mn Ga Mn Mn Mn Ga Mn Mn Mn Ga Mn Mn Mn Ga Mn Mn Mn Ga Mn Mn Mn Ga", "substrate_atoms": 50, "positions_from_the_learned_potential_A": [[3.14, 1.02, 7.25], [3.98, 3.57, 7.25], [4.61, 0.12, 7.66], [2.51, 2.68, 7.66], [1.44, 4.15, 8.17], [0.93, 1.6, 8.17], [2.36, 0.47, 8.94], [0.02, 3.03, 8.94], [4.01, 4.85, 9.39], [3.11, 2.29, 9.39], [0.74, 3.12, 10.67], [1.64, 0.56, 10.67], [2.38, 2.35, 11.05], [4.75, 4.91, 11.05], [3.83, 1.23, 11.76], [3.29, 3.79, 11.76], [0.0, 2.68, 12.47], [2.37, 0.12, 12.47], [1.65, 1.91, 12.82], [0.73, 4.47, 12.82], [3.1, 0.21, 14.17], [4.02, 2.76, 14.17], [4.75, 4.55, 14.52], [2.37, 2.0, 14.52], [1.45, 3.44, 15.23], [0.92, 0.88, 15.23], [2.37, 4.88, 15.94], [0.0, 2.32, 15.94], [4.02, 4.11, 16.3], [3.1, 1.56, 16.3], [0.73, 2.41, 17.64], [1.65, 4.97, 17.64], [2.37, 1.64, 18.0], [4.75, 4.2, 18.0], [3.83, 0.53, 18.73], [3.29, 3.08, 18.72], [0.0, 1.97, 19.41], [2.37, 4.53, 19.41], [1.65, 1.2, 19.78], [0.73, 3.76, 19.77], [3.1, 4.61, 21.13], [4.01, 2.08, 21.14], [4.73, 3.85, 21.45], [2.38, 1.28, 21.48], [1.43, 2.72, 22.16], [0.92, 0.17, 22.14], [2.32, 4.18, 22.88], [0.01, 1.63, 22.89], [4.0, 3.39, 23.38], [3.14, 0.83, 23.27], [1.96, 0.83, 35.95], [4.34, 2.11, 35.95], [4.34, 4.67, 35.95], [1.96, 3.39, 35.95], [3.64, 3.39, 33.79], [1.27, 4.67, 33.79], [1.27, 2.11, 33.79], [3.64, 0.83, 33.79], [0.57, 0.83, 31.62], [2.94, 2.11, 31.62], [2.94, 4.67, 31.62], [0.57, 3.39, 31.62], [2.24, 3.39, 29.46], [4.62, 4.67, 29.46], [4.62, 2.11, 29.46], [2.24, 0.83, 29.46], [3.92, 0.83, 27.3], [1.55, 2.11, 27.3], [1.55, 4.67, 27.3], [3.92, 3.39, 27.3], [0.85, 3.39, 25.14], [3.22, 4.67, 25.14], [3.22, 2.11, 25.14], [0.85, 0.83, 25.14]], "relaxed_positions_A": [[3.14, 1.02, 7.25], [3.98, 3.57, 7.25], [4.61, 0.12, 7.66], [2.51, 2.68, 7.66], [1.44, 4.15, 8.17], [0.93, 1.6, 8.17], [2.36, 0.47, 8.94], [0.02, 3.03, 8.94], [4.01, 4.85, 9.39], [3.11, 2.29, 9.39], [0.74, 3.12, 10.67], [1.64, 0.56, 10.67], [2.38, 2.35, 11.05], [4.75, 4.91, 11.05], [3.83, 1.23, 11.76], [3.29, 3.79, 11.76], [0.0, 2.68, 12.47], [2.37, 0.12, 12.47], [1.65, 1.91, 12.82], [0.73, 4.47, 12.82], [3.1, 0.21, 14.17], [4.02, 2.76, 14.17], [4.75, 4.55, 14.52], [2.37, 2.0, 14.52], [1.45, 3.44, 15.23], [0.92, 0.88, 15.23], [2.37, 4.88, 15.94], [0.0, 2.32, 15.94], [4.02, 4.11, 16.3], [3.1, 1.56, 16.3], [0.73, 2.41, 17.64], [1.65, 4.97, 17.64], [2.37, 1.64, 18.0], [4.75, 4.2, 18.0], [3.83, 0.53, 18.71], [3.29, 3.09, 18.7], [-0.0, 1.97, 19.42], [2.37, 4.53, 19.41], [1.64, 1.21, 19.78], [0.73, 3.76, 19.78], [3.1, 4.6, 21.1], [4.02, 2.06, 21.12], [4.75, 3.85, 21.48], [2.37, 1.28, 21.49], [1.46, 2.72, 22.22], [0.92, 0.17, 22.23], [2.41, 4.19, 22.89], [-0.04, 1.65, 22.92], [4.05, 3.41, 23.23], [3.11, 0.81, 23.22], [1.66, 1.58, 36.35], [4.03, 2.86, 36.35], [4.03, 5.41, 36.35], [1.66, 4.14, 36.35], [3.33, 4.14, 34.19], [0.96, 5.41, 34.19], [0.96, 2.86, 34.19], [3.33, 1.58, 34.19], [0.26, 1.58, 32.03], [2.64, 2.86, 32.03], [2.64, 5.41, 32.03], [0.26, 4.14, 32.03], [1.88, 4.13, 29.83], [4.24, 5.42, 29.84], [4.24, 2.86, 29.85], [1.87, 1.58, 29.84], [3.48, 1.61, 27.66], [1.08, 2.87, 27.69], [1.11, 5.4, 27.64], [3.48, 4.17, 27.61], [0.31, 4.11, 24.99], [2.72, 5.53, 25.28], [2.66, 2.95, 25.47], [0.35, 1.58, 25.59]], "largest_force_eV_per_A": 0.063}, "run_times": ["structure search with the learned potential PET-MAD and D3 (74 atoms): 172 s on 16 vCPUs (Intel Xeon).", "r²SCAN+rVV10 potentials and edges of a bulk crystal in our DFT code (10 atoms): 8 s on 16 vCPUs (AMD EPYC).", "HSE06 band edges of a bulk crystal in our DFT code (10 atoms): 20 s on 16 vCPUs (Intel Xeon).", "r²SCAN+rVV10 relaxation of a slab in our DFT code, 4 runs (24 to 74 atoms): 29 to 1,090 s each on 16 vCPUs (AMD EPYC).", "r²SCAN+rVV10 single point of a slab in our DFT code, 3 runs (24 to 74 atoms): 25 to 299 s each on 16 vCPUs (AMD EPYC)."]}